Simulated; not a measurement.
{"formula": "CaSn(PO4)2", "space_group": "C2/c", "property": "infrared spectrum", "method": {"name": "r²SCAN, from the harmonic vibrations at Γ and the Born charges", "program": "dft", "known_error": "In our tests of r²SCAN on 200 measured infrared and Raman lines of 41 crystals, half of the frequencies were within 1.6% and nine in ten within 7%, soft ones worst, but no intensity was compared with a measurement."}, "notes": ["By symmetry, the optical modes are 16Ag + 17Bg, seen in Raman spectra alone; and 18Au + 18Bu, seen in infrared spectra alone.", "Only a few kinds of bond are examined in naming a mode's motion, so it may also stretch others.", "The lines are at their harmonic, transverse frequencies. Stability away from Γ wasn't calculated. Intensities are areas, averaged over directions and for a mole of the formula as it's written. A relative one has the largest as 100, and is null where symmetry forbids the line. Brackets give the direction of the field that is absorbed. Only the main shares of the kinetic energy are given.", "The values leave out spin–orbit coupling.", "The remaining notes are on the crystal's structure and ground state.", "The gap in r²SCAN is typically 20 to 30% too narrow, by our tests."], "structure": {"cell": {"a": 16.221, "b": 5.248, "c": 7.98, "beta": 117.56}, "sites": [["Ca", "4e", 0, 0.6743, 0.25], ["Sn", "4c", 0.25, 0.25, 0], ["P", "8f", 0.1362, 0.2365, 0.2499], ["O", "8f", 0.0437, 0.275, 0.0801], ["O", "8f", 0.1358, 0.0199, 0.8494], ["O", "8f", 0.1515, 0.4622, 0.3896], ["O", "8f", 0.2223, 0.2283, 0.2181]], "relaxed_in": "r²SCAN", "starting_structure": "a guess, made by putting other elements into another crystal's structure, and relaxing or resizing it with learned potentials"}, "values": {"infrared_active_lines": 36, "strongest_line_cm-1": 940, "its_intensity_km_per_mol": 2270, "total_intensity_km_per_mol": 8623, "highest_polar_longitudinal_frequency_cm-1": 1226, "lines": [{"frequency_cm-1": 65, "symmetry": "Ag", "relative_intensity": null, "raman_active": true, "kinetic_energy": "Ca 57%, O 40%"}, {"frequency_cm-1": 82, "symmetry": "Bu (⊥ b)", "relative_intensity": 0, "raman_active": false, "kinetic_energy": "Sn 60%, O 28%"}, {"frequency_cm-1": 98, "symmetry": "Au (∥ b)", "relative_intensity": 5, "raman_active": false, "kinetic_energy": "Ca 45%, O 44%"}, {"frequency_cm-1": 109, "symmetry": "Bg", "relative_intensity": null, "raman_active": true, "kinetic_energy": "O 70%, Ca 18%"}, {"frequency_cm-1": 117, "symmetry": "Au (∥ b)", "relative_intensity": 1, "raman_active": false, "kinetic_energy": "O 65%, Sn 32%", "motion": "turns PO₄ groups"}, {"frequency_cm-1": 131, "symmetry": "Bu (⊥ b)", "relative_intensity": 3, "raman_active": false, "kinetic_energy": "Ca 69%, O 20%"}, {"frequency_cm-1": 141, "symmetry": "Au (∥ b)", "relative_intensity": 0, "raman_active": false, "kinetic_energy": "Sn 45%, O 27%, Ca 22%"}, {"frequency_cm-1": 143, "symmetry": "Bg", "relative_intensity": null, "raman_active": true, "kinetic_energy": "O 79%", "motion": "turns PO₄ groups"}, {"frequency_cm-1": 156, "symmetry": "Bu (⊥ b)", "relative_intensity": 2, "raman_active": false, "kinetic_energy": "O 81%", "motion": "turns PO₄ groups"}, {"frequency_cm-1": 158, "symmetry": "Ag", "relative_intensity": null, "raman_active": true, "kinetic_energy": "O 74%, P 21%", "motion": "shifts PO₄ groups"}, {"frequency_cm-1": 172, "symmetry": "Au (∥ b)", "relative_intensity": 0, "raman_active": false, "kinetic_energy": "Sn 71%, O 18%"}, {"frequency_cm-1": 176, "symmetry": "Ag", "relative_intensity": null, "raman_active": true, "kinetic_energy": "O 70%, Ca 17%", "motion": "shifts PO₄ groups"}, {"frequency_cm-1": 182, "symmetry": "Au (∥ b)", "relative_intensity": 0, "raman_active": false, "kinetic_energy": "O 76%, P 22%", "motion": "shifts PO₄ groups"}, {"frequency_cm-1": 187, "symmetry": "Bu (⊥ b)", "relative_intensity": 7, "raman_active": false, "kinetic_energy": "O 61%, Ca 18%"}, {"frequency_cm-1": 193, "symmetry": "Bg", "relative_intensity": null, "raman_active": true, "kinetic_energy": "Ca 65%, O 30%"}, {"frequency_cm-1": 196, "symmetry": "Ag", "relative_intensity": null, "raman_active": true, "kinetic_energy": "O 64%, Ca 21%, P 15%"}, {"frequency_cm-1": 208, "symmetry": "Au (∥ b)", "relative_intensity": 7, "raman_active": false, "kinetic_energy": "O 80%, Ca 15%", "motion": "turns PO₄ groups"}, {"frequency_cm-1": 210, "symmetry": "Bg", "relative_intensity": null, "raman_active": true, "kinetic_energy": "Ca 48%, O 37%, P 15%"}, {"frequency_cm-1": 218, "symmetry": "Ag", "relative_intensity": null, "raman_active": true, "kinetic_energy": "O 91%", "motion": "turns PO₄ groups"}, {"frequency_cm-1": 233, "symmetry": "Bg", "relative_intensity": null, "raman_active": true, "kinetic_energy": "O 46%, Ca 42%"}, {"frequency_cm-1": 241, "symmetry": "Bu (⊥ b)", "relative_intensity": 7, "raman_active": false, "kinetic_energy": "O 42%, Ca 27%, Sn 21%"}, {"frequency_cm-1": 262, "symmetry": "Bg", "relative_intensity": null, "raman_active": true, "kinetic_energy": "O 71%, P 22%", "motion": "shifts PO₄ groups"}, {"frequency_cm-1": 265, "symmetry": "Au (∥ b)", "relative_intensity": 12, "raman_active": false, "kinetic_energy": "O 58%, Sn 34%"}, {"frequency_cm-1": 269, "symmetry": "Ag", "relative_intensity": null, "raman_active": true, "kinetic_energy": "O 83%, P 17%"}, {"frequency_cm-1": 270, "symmetry": "Bu (⊥ b)", "relative_intensity": 11, "raman_active": false, "kinetic_energy": "Sn 43%, O 39%"}, {"frequency_cm-1": 272, "symmetry": "Bu (⊥ b)", "relative_intensity": 9, "raman_active": false, "kinetic_energy": "O 41%, Ca 39%"}, {"frequency_cm-1": 285, "symmetry": "Au (∥ b)", "relative_intensity": 8, "raman_active": false, "kinetic_energy": "O 58%, Sn 29%"}, {"frequency_cm-1": 298, "symmetry": "Bu (⊥ b)", "relative_intensity": 2, "raman_active": false, "kinetic_energy": "O 82%", "motion": "turns PO₄ groups"}, {"frequency_cm-1": 307, "symmetry": "Bg", "relative_intensity": null, "raman_active": true, "kinetic_energy": "O 90%", "motion": "turns PO₄ groups"}, {"frequency_cm-1": 317, "symmetry": "Bg", "relative_intensity": null, "raman_active": true, "kinetic_energy": "O 84%"}, {"frequency_cm-1": 356, "symmetry": "Au (∥ b)", "relative_intensity": 0, "raman_active": false, "kinetic_energy": "O 73%, Sn 16%"}, {"frequency_cm-1": 371, "symmetry": "Ag", "relative_intensity": null, "raman_active": true, "kinetic_energy": "O 83%, P 17%"}, {"frequency_cm-1": 386, "symmetry": "Bu (⊥ b)", "relative_intensity": 5, "raman_active": false, "kinetic_energy": "O 57%, Sn 33%"}, {"frequency_cm-1": 421, "symmetry": "Bg", "relative_intensity": null, "raman_active": true, "kinetic_energy": "O 93%", "motion": "bends PO₄ groups"}, {"frequency_cm-1": 422, "symmetry": "Ag", "relative_intensity": null, "raman_active": true, "kinetic_energy": "O 99%", "motion": "bends PO₄ groups"}, {"frequency_cm-1": 435, "symmetry": "Bu (⊥ b)", "relative_intensity": 6, "raman_active": false, "kinetic_energy": "O 91%", "motion": "bends PO₄ groups"}, {"frequency_cm-1": 456, "symmetry": "Ag", "relative_intensity": null, "raman_active": true, "kinetic_energy": "O 94%", "motion": "bends PO₄ groups"}, {"frequency_cm-1": 459, "symmetry": "Au (∥ b)", "relative_intensity": 0, "raman_active": false, "kinetic_energy": "O 87%", "motion": "bends PO₄ groups"}, {"frequency_cm-1": 481, "symmetry": "Au (∥ b)", "relative_intensity": 4, "raman_active": false, "kinetic_energy": "O 90%", "motion": "bends PO₄ groups"}, {"frequency_cm-1": 484, "symmetry": "Bg", "relative_intensity": null, "raman_active": true, "kinetic_energy": "O 99%", "motion": "bends PO₄ groups"}, {"frequency_cm-1": 498, "symmetry": "Bu (⊥ b)", "relative_intensity": 1, "raman_active": false, "kinetic_energy": "O 96%", "motion": "bends PO₄ groups"}, {"frequency_cm-1": 537, "symmetry": "Bu (⊥ b)", "relative_intensity": 11, "raman_active": false, "kinetic_energy": "O 72%, P 27%", "motion": "bends PO₄ groups"}, {"frequency_cm-1": 540, "symmetry": "Ag", "relative_intensity": null, "raman_active": true, "kinetic_energy": "O 71%, P 29%", "motion": "bends PO₄ groups"}, {"frequency_cm-1": 541, "symmetry": "Au (∥ b)", "relative_intensity": 0, "raman_active": false, "kinetic_energy": "O 76%, P 20%", "motion": "bends PO₄ groups"}, {"frequency_cm-1": 554, "symmetry": "Bg", "relative_intensity": null, "raman_active": true, "kinetic_energy": "O 72%, P 28%", "motion": "bends PO₄ groups"}, {"frequency_cm-1": 564, "symmetry": "Ag", "relative_intensity": null, "raman_active": true, "kinetic_energy": "O 70%, P 29%", "motion": "bends PO₄ groups"}, {"frequency_cm-1": 565, "symmetry": "Au (∥ b)", "relative_intensity": 2, "raman_active": false, "kinetic_energy": "O 63%, P 32%", "motion": "bends PO₄ groups"}, {"frequency_cm-1": 567, "symmetry": "Bg", "relative_intensity": null, "raman_active": true, "kinetic_energy": "O 74%, P 25%", "motion": "bends PO₄ groups"}, {"frequency_cm-1": 569, "symmetry": "Bu (⊥ b)", "relative_intensity": 0, "raman_active": false, "kinetic_energy": "O 65%, P 30%", "motion": "bends PO₄ groups"}, {"frequency_cm-1": 641, "symmetry": "Bg", "relative_intensity": null, "raman_active": true, "kinetic_energy": "O 71%, P 29%", "motion": "bends PO₄ groups"}, {"frequency_cm-1": 652, "symmetry": "Bu (⊥ b)", "relative_intensity": 16, "raman_active": false, "kinetic_energy": "O 67%, P 28%", "motion": "bends PO₄ groups"}, {"frequency_cm-1": 667, "symmetry": "Ag", "relative_intensity": null, "raman_active": true, "kinetic_energy": "O 81%, P 19%", "motion": "bends PO₄ groups"}, {"frequency_cm-1": 682, "symmetry": "Au (∥ b)", "relative_intensity": 0, "raman_active": false, "kinetic_energy": "O 72%, P 21%", "motion": "bends PO₄ groups"}, {"frequency_cm-1": 920, "symmetry": "Bg", "relative_intensity": null, "raman_active": true, "kinetic_energy": "O 62%, P 38%", "motion": "stretches P–O antisymmetrically"}, {"frequency_cm-1": 926, "symmetry": "Ag", "relative_intensity": null, "raman_active": true, "kinetic_energy": "O 60%, P 40%", "motion": "stretches P–O antisymmetrically"}, {"frequency_cm-1": 940, "symmetry": "Au (∥ b)", "relative_intensity": 100, "raman_active": false, "kinetic_energy": "O 60%, P 39%", "motion": "stretches P–O antisymmetrically"}, {"frequency_cm-1": 946, "symmetry": "Bu (⊥ b)", "relative_intensity": 0, "raman_active": false, "kinetic_energy": "O 60%, P 40%", "motion": "stretches P–O antisymmetrically"}, {"frequency_cm-1": 953, "symmetry": "Ag", "relative_intensity": null, "raman_active": true, "kinetic_energy": "O 76%, P 24%", "motion": "stretches P–O"}, {"frequency_cm-1": 957, "symmetry": "Bu (⊥ b)", "relative_intensity": 33, "raman_active": false, "kinetic_energy": "O 84%, P 16%", "motion": "stretches P–O"}, {"frequency_cm-1": 978, "symmetry": "Bg", "relative_intensity": null, "raman_active": true, "kinetic_energy": "O 96%", "motion": "stretches P–O"}, {"frequency_cm-1": 981, "symmetry": "Au (∥ b)", "relative_intensity": 0, "raman_active": false, "kinetic_energy": "O 91%", "motion": "stretches P–O"}, {"frequency_cm-1": 1035, "symmetry": "Ag", "relative_intensity": null, "raman_active": true, "kinetic_energy": "O 87%", "motion": "stretches P–O"}, {"frequency_cm-1": 1057, "symmetry": "Bu (⊥ b)", "relative_intensity": 60, "raman_active": false, "kinetic_energy": "O 80%, P 19%", "motion": "stretches P–O"}, {"frequency_cm-1": 1066, "symmetry": "Au (∥ b)", "relative_intensity": 0, "raman_active": false, "kinetic_energy": "O 69%, P 30%", "motion": "stretches P–O antisymmetrically"}, {"frequency_cm-1": 1128, "symmetry": "Bg", "relative_intensity": null, "raman_active": true, "kinetic_energy": "O 69%, P 31%", "motion": "stretches P–O antisymmetrically"}, {"frequency_cm-1": 1145, "symmetry": "Bu (⊥ b)", "relative_intensity": 63, "raman_active": false, "kinetic_energy": "O 59%, P 41%", "motion": "stretches P–O antisymmetrically"}, {"frequency_cm-1": 1161, "symmetry": "Au (∥ b)", "relative_intensity": 2, "raman_active": false, "kinetic_energy": "O 57%, P 43%", "motion": "stretches P–O antisymmetrically"}, {"frequency_cm-1": 1182, "symmetry": "Bg", "relative_intensity": null, "raman_active": true, "kinetic_energy": "O 58%, P 42%", "motion": "stretches P–O antisymmetrically"}, {"frequency_cm-1": 1214, "symmetry": "Ag", "relative_intensity": null, "raman_active": true, "kinetic_energy": "O 57%, P 43%", "motion": "stretches P–O antisymmetrically"}]}, "ground_state": {"method": "r²SCAN", "program": "dft", "energy_above_hull_meV_per_atom": 1, "magnetic_order": "none"}, "notes_on_the_results": {"notes": ["The Born charges, as means over directions and each element's atoms, are 2.54 for Ca, 4.20 for Sn, 3.58 for P and −1.74 for O. A line's dipole needn't follow from the mean Born charges, since their principal values run from −2.95 to −1.05 for O."]}, "run_times": {"this_property": ["r²SCAN DFPT Γ-point phonons, permittivity and Born charges with their ground state (24 atoms, 36 k-points, further k-points of its own for the field's response): 70 s on 16 vCPUs (Intel Xeon)."]}}